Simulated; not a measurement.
{"formula": "LaNdAl2O6", "space_group": "Imm2", "property": "band gap", "method": {"name": "HSE06, without phonons or spin–orbit coupling", "program": "our DFT code", "known_error": "In our tests on crystals other than halides to which it gave 4 to 6 eV, HSE06 missed 14 measured band gaps by 0.4 eV on average, nearly always too narrow, and 28 edges of absorption by as much, either way."}, "notes": ["Real 4f levels can lie within the gap, and absorb light below it.", "Coordinates of k are in the reciprocal axes of the conventional cell.", "The remaining notes are on the crystal's structure and ground state.", "Nd is calculated as trivalent, with its 4f electrons held in the core, so their moment and levels are left out. Its PAW file is pslibrary's, regenerated with an added f projector that was set by agreement with VASP."], "structure": {"cell": {"a": 5.331, "b": 7.535, "c": 5.361}, "sites": [["La", "2a", 0, 0, 0], ["Nd", "2b", 0, 0.5, 0.0049], ["Al", "4d", 0, 0.25, 0.501], ["O", "2a", 0, 0, 0.4551], ["O", "2b", 0, 0.5, 0.5542], ["O", "8e", 0.2474, 0.2759, 0.248]], "relaxed_in": "r²SCAN", "starting_structure": "a guess, made by putting other elements into another crystal's structure, and relaxing or resizing it with learned potentials"}, "values": {"band_gap_eV": 5.17, "gap_type": "indirect", "valence_top_at": "zone-boundary point k = (0.5, 0, 0.5)", "conduction_bottom_at": "Γ", "least_direct_gap_eV": 5.25, "least_direct_gap_at": "Γ"}, "ground_state": {"method": "r²SCAN", "program": "our DFT code", "energy_above_hull_meV_per_atom": 3, "band_gap_eV": 4.23, "magnetic_order_without_4f_moments": "none"}, "run_times": {"this_property": ["Our DFT code, HSE06 single point with band energies (10 atoms, 48 k-points, bands at 5 k-points): 52 s on 16 vCPUs (Intel Xeon)."]}}